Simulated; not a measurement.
{"reaction": "WCl5 + SiCl3 → WCl4 + SiCl4", "what": "Abstraction in the gas: SiCl3 takes Cl from W.", "about": "One reaction of two uncharged molecules in the gas. The first is a precursor for atomic layer or chemical vapour deposition, a fragment of one or the product of its earlier exchanges, and the other a co-reactant, etchant, by-product or radical that it may meet. Such reactions run where doses overlap, and are only analogues of those on a surface. The reaction was listed by rule, so the same pair may react faster in another way, and its molecules may never have been made. Each is taken as a monomer, though some, such as BH3 and many of Al's, dimerise. Formulas show which atoms are joined, and no multiple bonds.", "method": {"program": "PySCF 2.15.1, in Gaussian basis sets with density fitting. Elements beyond Kr have scalar-relativistic core potentials, and lighter ones no relativity.", "search": "The learned potential OrbMol-v2 searched each molecule's shapes, conformers and spins. It sought the path from random guesses with the bonds half made, and by drawing the free molecules together, and followed each saddle down on both sides. Isomers of one complex are taken to interconvert freely.", "structures": "The lowest few forms of each molecule and the lowest path's saddles were relaxed in ωB97X-D3(BJ), in def2-TZVP with def2-SVP on C and H. So were that path's intermediates, and the reactants' complex and the deepest one where the potential binds them by over 34 kJ/mol, in one whole spin. That functional also gave the harmonic vibrations (by finite differences), the dipoles, the Mayer bond orders and the Hirshfeld charges, whose free atoms are spherical, spin-restricted Hartree–Fock ones.", "energies": "Single points on those structures in def2-TZVPD, with no counterpoise correction. ωB97M-V is the main method, and each molecule has the spin that is lowest in it. Open shells are unrestricted, and so is a singlet saddle, pair's complex or molecule with a partly filled d shell, where ωB97X-D3(BJ) finds that lower. Those states were tested for stability only in that functional, from which the others start. The d⁰ molecules of Cr, Ru and Os were tested too, unless a doubt says otherwise, but are taken as open shells only where all four functionals prefer that by 8 kJ/mol or more, since exact exchange favours it. Other singlet molecules are restricted and untested. r²SCAN has no exact exchange, and usually puts barriers too low. Spin–orbit coupling is left out, but for the levels of free O, OH and halogen atoms, which are from separate first-order PBE0 runs in our DFT code.", "CCSD(T)": "On restricted Hartree–Fock orbitals with a frozen core, in def2-TZVPP, plus MP2's change on going to def2-QZVPP. It isn't extrapolated to a complete basis. Transition metals' outer s and p shells, and the d shells of Ga to Br and In to I, are correlated in these valence bases with no counterpoise correction, which overbinds their saddles and complexes (by up to 26 kJ/mol, or 39%, in a few tests in MP2).", "thermal_terms": "Ideal gases at 1 bar, of rigid rotors with unscaled harmonic vibrations, each in one conformer. The entropy of modes under about 100 cm⁻¹ is damped by Grimme's formula. All the methods share these terms.", "rates": "Transition-state theory from the free reactants over each saddle, with Eckart's tunnelling. That is in series with their meeting, as hard spheres 5 Å across, and with the products' parting, by detailed balance with such a meeting (or for a single product, with its falling apart at kT/h). They're forward rates, in the limit of high pressure, with any complex in a steady state. An error of 10 kJ/mol changes one eightfold at 300 °C. The shared entropies' error can be tenfold too, and isn't in the spread."}, "known_errors": ["Against measurements on small molecules, ωB97M-V missed three of our five marks. Its reaction enthalpies are off by 7 kJ/mol on average (8%) in 27 cases with no transition metal, which passed, and by 20 (24%) in 14 with one, which missed. Its 16 rates of abstraction are off threefold on average, which passed. Its 12 other rates are off twentyfold, and their changes between like cases by 106%, which missed. The worst are its only two of transition metals: Ti(NMe2)4 with NH3 is ten million times too slow, for no known reason, and Fe(CO)4 with H2, which changes spin, 20,000 times too fast. Its 20 activation energies are off by 7 kJ/mol (42%), which missed. In that order CCSD(T), which lacks that Ti case, is off by 6%, 16%, elevenfold, eightfold and 21%. Four more cases have no calculated rate. Nearly all the rates are of silanes and germanes, and none is of Mo, W, Ru, Rh or Ir, nor of an exchange between centres, a silylation, an addition to an oxo or a transfer of O.", "In 47 random cases with a rate, most of them small, a separate search from other random starts gave one over ten times higher in 1 (2%), by 300,000 times, and over ten times lower in 2.", "DFT refines only the potential's lowest saddle for a stage, unless that fails. "], "molecules": {"WCl5": {"spin": "doublet", "reacting_bonds": ["W–Cl 2.30 Å, order 1.10"], "charges_e": ["W +0.51"], "dipole_D": 0.77, "symmetry_number": 6}, "SiCl3": {"spin": "doublet", "dipole_D": 0.59, "symmetry_number": 3}, "WCl4": {"spin": "triplet", "other_spins_over_it_kJ_mol": {"singlet, as one determinant that mixes spins (⟨S²⟩ is 1.00 in ωB97M-V), so the pure spin's gap can be twice this": {"ωB97M-V": 31.2, "PW6B95-D3(BJ)": 30.3, "PBE0-D3(BJ)": 33.1, "r²SCAN-D4": 39.4}}, "charges_e": ["W +0.48"], "dipole_D": 0.0, "symmetry_number": 12}, "SiCl4": {"spin": "singlet", "reacting_bonds": ["Si–Cl 2.02 Å, order 1.25"], "charges_e": ["Si +0.34"], "dipole_D": 0.01, "symmetry_number": 12}}, "reaction_enthalpy_at_298_K_kJ_mol": {"ωB97M-V": -218.1, "PW6B95-D3(BJ)": -189.3, "PBE0-D3(BJ)": -188.8, "r²SCAN-D4": -172.4, "CCSD(T)": -198.5, "range": "45.7 kJ/mol, 24% of their mean size", "signs": "agree"}, "of_which_zero_point_kJ_mol": 1.3, "reaction_entropy_at_298_K_J_mol_K": -14.9, "ωB97M-V_reaction_free_energy_at_1_bar_kJ_mol": {"100 °C": -212.2, "200 °C": -210.2, "300 °C": -208.0, "400 °C": -205.8}, "paths": [{"whole_spin": "triplet", "tries": 80, "path": "The lowest found. A lower one may exist.", "stages": [{"no_barrier": "On the potential the free reactants can fall together into the products' complex with no barrier. ωB97X-D3(BJ) single points at 20 places on that approach, from +5 to -231 kJ/mol over those molecules in their lowest spins, show none over 4 kJ/mol, though one between two of them wouldn't show, and that functional and basis tend to bind more than ωB97M-V does."}], "lowest_complexes_found": [{"what": "the products' complex", "enthalpy_over_the_free_reactants_at_298_K_kJ_mol": {"ωB97M-V": -231.9, "PW6B95-D3(BJ)": -203.3, "PBE0-D3(BJ)": -200.7, "r²SCAN-D4": -178.5, "range": "53.4 kJ/mol, 26% of their mean size", "signs": "agree"}, "entropy_at_298_K_J_mol_K": -160.6, "parting": ["W–Cl 2.72 Å, order 0.26"], "forming": ["Si–Cl 2.07 Å, order 1.06"], "charge_on_the_first_reactants_atoms_e": -0.17, "spin_on_them": 1.99}]}], "rates": {"no_saddle": "The methods enter only by the reaction's free energy, so their agreement says nothing of the rate's error.", "°C": [100, 200, 300, 400], "log10_rate_constant_cm3_per_molecule_and_s": {"hard spheres": [-9.7, -9.6, -9.6, -9.5]}, "ωB97M-V_log10_chance_per_collision": [0.0, 0.0, 0.0, 0.0], "ωB97M-V_limited_at_300_°C_by": "the reactants' meeting, so this is only a ceiling, and the need to line up can make the real rate far lower"}, "doubts": ["An open 5d shell has strong spin–orbit coupling, which is left out, and can move these energies by tens of kJ/mol."], "run_times": ["search over shapes, conformers and spins, with the learned potential OrbMol-v2, 4 runs (4 to 6 atoms): 10 to 28 s each on 4 vCPUs (AMD EPYC, Intel Xeon).", "ωB97X-D3(BJ) relaxations and vibrations, and single points in four functionals, in PySCF, 2 runs (5 to 6 atoms): 1,690 to 1,793 s each on 16 vCPUs (AMD EPYC).", "ωB97X-D3(BJ) relaxations and vibrations, and single points in four functionals, in PySCF (4 atoms): 217 s on 4 vCPUs (AMD EPYC).", "ωB97X-D3(BJ) relaxations and vibrations, and single points in four functionals, in PySCF (5 atoms): 105 s on 8 vCPUs (AMD EPYC).", "search for a reaction's path, with the learned potential OrbMol-v2 (10 atoms): 98 s on 16 vCPUs (Intel Xeon).", "ωB97X-D3(BJ) single points along a path, in PySCF (10 atoms): 7,155 s on 16 vCPUs (AMD EPYC).", "ωB97X-D3(BJ) relaxation of a complex, its vibrations, and single points in four functionals, in PySCF, 2 runs (10 atoms): 5,321 to 6,434 s each on 16 vCPUs (AMD EPYC, Intel Xeon).", "CCSD(T) in a triple-zeta basis, and MP2 in that and a quadruple-zeta one, in PySCF, 2 runs (5 to 6 atoms): 1,696 to 5,439 s each on 16 vCPUs (AMD EPYC).", "CCSD(T) in a triple-zeta basis, and MP2 in that and a quadruple-zeta one, in PySCF, 2 runs (4 to 5 atoms): 164 to 302 s each on 8 vCPUs (AMD EPYC)."]}